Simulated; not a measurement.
{"formula": "HfVAl6", "space_group": "P4/mmm", "property": "plasma frequency and Fermi velocity", "method": {"name": "r²SCAN", "program": "The DFT code and BoltzTraP2 26.3.1", "known_error": "In our tests on 28 metals, its plasma frequencies missed the measured ones by 13% in the median and were mostly too high, most of all in the magnets Fe and FeSn, at 1.7 and 2.6 times the measured."}, "notes": ["BoltzTraP2 interpolated the bands from 165 irreducible k-points. The sums over the Fermi surface are at 300 K, without spin–orbit coupling. The plasma frequency is Drude's, unscreened. All electrons are taken to have one mean free path λ, which isn't calculated. Correlations that make electrons heavier are left out.", "These are the figures of the magnetic order that is given, and can change much with that order."], "caution": "The crystal's structure or ground state is in some doubt; see the notes after the results.", "structure": {"cell": {"a": 3.835, "c": 8.558}, "sites": [["Hf", "1a", 0, 0, 0], ["V", "1d", 0.5, 0.5, 0.5], ["Al", "1b", 0, 0, 0.5], ["Al", "1c", 0.5, 0.5, 0], ["Al", "4i", 0, 0.5, 0.261]], "relaxed_in": "r²SCAN", "starting_structure": "a guess, made by putting other elements into a structure that a learned potential had relaxed, and scaling its cell"}, "values": {"plasma_frequency_eV": 2.76, "rms_fermi_velocity_1e5_m_per_s": 4.24, "resistivity_times_mean_free_path_1e-16_ohm_m2": 29.4, "lowest_plasma_frequency_eV": 2.19, "highest_plasma_frequency_eV": 3.01, "resistivity_times_mean_free_path_along_best_axis_1e-16_ohm_m2": 25.8, "resistivity_times_mean_free_path_along_worst_axis_1e-16_ohm_m2": 40.5, "spin_polarisation_of_current_percent": -4}, "ground_state": {"method": "r²SCAN", "program": "dft", "energy_above_hull_meV_per_atom": 23, "magnetic_order": "ferromagnetic", "kind_of_order_is_decided_in_this_method": false}, "notes_on_the_results": {"notes": ["The plasma frequency is 3.01 eV in the ab plane and 2.19 along c, with a root mean square of 2.76.", "The resistivity times λ is 25.8 × 10⁻¹⁶ Ω m² in the ab plane and 40.5 along c, with a harmonic mean of 29.4.", "The mean plasma frequency is 1.91 eV for the majority spin and 2.00 eV for the minority spin, which add in squares. In these sums the two spins have 0.12 and 0.14 states per eV and atom, with root-mean-square velocities of 4.30 and 4.19 × 10⁵ m/s. With one relaxation time, the current's spin polarisation is 4%, in favour of the minority spin.", "The remaining notes are on the crystal's structure and ground state.", "The magnetic order is undecided, since the lowest states are too close to rank with confidence. DFT often gives a metal weak moments that the real one lacks, so this one's may not be real."]}, "run_times": {"this_property": ["r²SCAN single point with band energies, 3 runs (8 atoms, 648 k-points, spin-polarised): from 10 s (bands at 72 k-points) to 12 s (bands at 320 k-points) on 16 vCPUs (AMD EPYC), summing to 33 s.", "BoltzTraP2, band interpolation and Boltzmann transport, 2 runs (8 atoms, 8 bands): 4 s (72 irreducible k-points) and 4 s (165 irreducible k-points) on 4 vCPUs (AMD EPYC).", "Together these used 9.3 vCPU-minutes."]}}